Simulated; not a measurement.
{"property": "nucleation of a metal on a surface: a small cluster, flat against heaped", "metal": "Zn", "atoms": 6, "substrate": "bare β-Mo₂N(001)", "series": ["Zn clusters on bare β-Mo₂N(001), by the number of atoms", "Clusters of 6 atoms on bare β-Mo₂N(001), by the metal", "Clusters of 6 Zn atoms, by the substrate"], "slab": "The slab was cut from the bulk crystal, with 4 atomic layers. The lowest 2 are held at the bulk's places. Its cell has 96 atoms. In r²SCAN+rVV10 this slab is slightly lower with weak magnetic moments, which may be an artefact of the functional.", "method": "Plane-wave PAW DFT, with a dipole correction, a 3×3 k-mesh and 0.15 eV of Gaussian smearing, from which the energies are extrapolated to none. PBEsol (cutoff 510 eV) chose the structures. r²SCAN+rVV10 (510 eV) and RPBE (510 eV) relaxed those again wherever they give a value, with no wider search. All are on r²SCAN+rVV10's lattice. In the DFT code each final energy had a search for lower electronic states with collinear spins, which doesn't try every magnetic order. There is no spin–orbit, zero-point or thermal term, and no vibrations were calculated. The free atom is in each method's lowest state, which needn't be the real atom's.", "search": "The learned potentials PET-MAD-S v1.6.0 and PET-OMat-S v1.0.0 (with D3) and a third one relaxed 490 random, grown and altered starts, and any that split or came within 4.3 Å of its periodic image was dropped. PBEsol at 450 eV on a 2×2 k-mesh shifted off Γ began to relax 17 of their low structures, and went on with 7, of which 3 had the full settings. A potential also chose some of the relaxations' steps, but every structure here ends on DFT's own forces (at most 0.06 eV/Å, or 0.08 in the other relaxed methods).", "definitions": "A cluster is heaped if an atom sits on top of others, or stands over 1.2 Å above one and clearly further from the slab, so an upright one counts. Any other is called flat, and can be tilted, puckered or even three-dimensional. Either may be a saddle. One under which a bond of the slab has parted counts apart, as reacted. Reactions, alloying and defects weren't searched for. But for their difference, the energies are of the lower of flat and heaped, and a positive binding is a gain.", "known_errors": "This method missed our own marks against measurements. In r²SCAN+rVV10, dimers' binding on metals had a median error of 47% (0.09 eV; always guessing the measured median gives 34%), too strong in 6 of 14, with the right sign in 10 of 11 changes over 0.1 eV. Lone atoms' binding, nearly all on metals, had a median error of 26% (0.53 eV; always guessing the measured median gives 15%), too strong in 21 of 26, with the right sign in 48 of 62 changes over 0.1 eV. Whether the flat cluster of six is the lower gave the observed wetting in 50 of 59 pairs, and wrongly said 'wets' in 9 and 'does not wet' in 0, while guessing that metals alone are wetted gets 50. No nitride, silica or passivated face was among these. A search of twice the effort from another seed, on 25 random pairs of this sort, ended over 0.1 eV lower for 8 of 129 structures and as much higher for 1 (by at most 1.2 eV, or 11% of that one's binding against free atoms). It found 6 forms that the first hadn't, and missed 3. With a denser mesh (and a metal one layer thicker) or a wider sheet, the binding per atom of 12 clusters of four against free atoms moved by at most 0.09 eV (2%). Heaped less flat moved by at most 0.11 eV (10% of its mean size), but for one case whose new search missed the lowest heap, by 2.0 eV.", "doubts": ["Some of these results are doubtful; see the notes after them."], "energies_eV": {"heaped less flat, for the whole cluster (positive if flat is lower)": {"PBEsol": 1.17, "r²SCAN+rVV10": 1.19, "RPBE": 0.84}, "binding per atom, against lone adatoms": {"PBEsol": 0.09, "r²SCAN+rVV10": 0.16, "RPBE": 0.12}, "binding of the last atom, against a lone adatom": {"PBEsol": -0.09, "r²SCAN+rVV10": 0.12, "RPBE": 0.04}, "energy per atom over the bulk metal": {"PBEsol": -0.28, "r²SCAN+rVV10": -0.27, "RPBE": -0.21}, "binding per atom, against free atoms": {"PBEsol": 1.87, "r²SCAN+rVV10": 1.96, "RPBE": 0.95}, "binding against two clusters, of 4 and 2 atoms": {"PBEsol": 0.81, "r²SCAN+rVV10": 0.92, "RPBE": 0.78}, "binding against two clusters, of 3 and 3 atoms": {"PBEsol": 0.77, "r²SCAN+rVV10": 0.9, "RPBE": 0.75}}, "agreement_on_the_sign": {"heaped less flat, for the whole cluster (positive if flat is lower)": "all 3 methods agree", "binding per atom, against lone adatoms": "all 3 methods agree"}, "structures_in_PBEsol": {"surface_cell_ang": [[12.01, 0.0], [0.0, 12.01]], "flat": {"shape": "planar", "raised_atoms": 0, "distances_between_neighbours_ang": [2.85, 2.85, 2.86, 2.86, 2.89, 2.89], "each_atom's_nearest_in_the_slab_ang": ["Mo 2.62, Mo 2.66, Mo 2.67, Mo 2.86", "Mo 2.61, Mo 2.67, Mo 2.72", "N 2.09", "Mo 2.62, Mo 2.66, Mo 2.67, Mo 2.86", "N 2.09", "Mo 2.61, Mo 2.67, Mo 2.72, Mo 2.72"], "heights_over_the_clean_slab's_highest_atom_but_H_ang": [1.38, 1.35, 1.68, 1.38, 1.68, 1.35], "largest_move_of_a_slab_atom_but_H_ang": 0.41, "bader_charge_e": -0.26, "atoms'_Hirshfeld_moments_muB": [0.0, 0.0, 0.0, 0.0, 0.0, 0.0], "moment_of_the_cell_muB": 0.0, "work_function_eV": 4.19, "binding_within_the_cluster_lifted_off_and_frozen_eV": 1.13, "binding_of_that_frozen_cluster_to_the_slab_eV": 10.07, "distance_to_its_periodic_image_ang": 4.4, "atoms_from_its_middle_ang": ["Zn -1.36 -1.33 -0.09", "Zn -1.47 4.38 -0.12", "Zn -1.48 1.50 0.21", "Zn 1.36 1.33 -0.09", "Zn 1.48 -1.50 0.21", "Zn 1.47 -4.38 -0.12"], "nearest_slab_atoms_ang": ["N 1.53 -1.51 -1.88", "N -1.53 1.51 -1.88", "Mo -0.10 -3.04 -1.72", "Mo 0.11 3.04 -1.72", "Mo 0.00 0.00 -1.89", "Mo -3.05 -0.07 -1.72", "Mo 3.05 0.07 -1.72", "Mo 2.99 -3.00 -1.83", "Mo -2.99 3.00 -1.83", "Mo 3.00 -5.94 -1.73", "Mo -3.00 5.94 -1.73", "Mo 0.00 -6.01 -1.73", "Mo -3.00 -2.96 -1.77", "Mo 3.00 2.96 -1.77", "N -1.59 -4.52 -1.53", "N 1.59 4.52 -1.53", "N -4.56 4.51 -1.50", "N 4.56 -4.51 -1.50"]}, "heaped": {"shape": "three-dimensional", "raised_atoms": 1, "distances_between_neighbours_ang": [2.54, 2.55, 2.58, 2.59, 2.8, 2.81, 2.82, 2.91, 2.93], "each_atom's_nearest_in_the_slab_ang": ["Mo 3.63", "N 2.13", "N 2.12", "Mo 2.68, Mo 2.68, Mo 2.69, Mo 2.86", "Mo 2.67, Mo 2.68, Mo 2.69, Mo 2.86", "Mo 2.63, Mo 2.65, Mo 2.71, Mo 2.74"], "heights_over_the_clean_slab's_highest_atom_but_H_ang": [3.14, 1.73, 1.74, 1.4, 1.41, 1.35], "largest_move_of_a_slab_atom_but_H_ang": 0.4, "bader_charge_e": -0.18, "atoms'_Hirshfeld_moments_muB": [0.0, 0.0, 0.0, 0.0, 0.0, 0.0], "moment_of_the_cell_muB": 0.0, "work_function_eV": 4.35, "binding_within_the_cluster_lifted_off_and_frozen_eV": 1.76, "binding_of_that_frozen_cluster_to_the_slab_eV": 8.27, "distance_to_its_periodic_image_ang": 6.3, "atoms_from_its_middle_ang": ["Zn -0.70 0.23 1.35", "Zn 0.82 -1.25 -0.06", "Zn -2.20 1.72 -0.06", "Zn -2.09 -1.08 -0.40", "Zn 0.59 1.63 -0.39", "Zn 3.59 -1.24 -0.44"], "nearest_slab_atoms_ang": ["N -2.28 1.80 -2.17", "N 0.75 -1.24 -2.19", "Mo 2.28 0.39 -2.04", "Mo 2.22 -2.72 -2.16", "Mo -0.83 -2.77 -2.04", "Mo -0.75 0.27 -2.28", "Mo -0.70 3.30 -2.04", "Mo -3.78 0.22 -2.05", "Mo 5.20 -2.71 -2.05", "Mo 5.20 0.23 -2.10", "Mo -3.73 -2.70 -2.09", "Mo 2.20 3.26 -2.10", "Mo -3.75 3.26 -2.15", "N 3.76 -4.30 -1.82", "N 3.80 1.86 -1.82"]}}, "lone_adatom": {"binding_against_the_free_atom_eV": {"PBEsol": 1.78, "r²SCAN+rVV10": 1.8, "RPBE": 0.83}, "in_PBEsol": {"each_atom's_nearest_in_the_slab_ang": ["Mo 2.65, Mo 2.65, Mo 2.66, Mo 2.66"], "heights_over_the_clean_slab's_highest_atom_but_H_ang": [1.3], "largest_move_of_a_slab_atom_but_H_ang": 0.07, "bader_charge_e": -0.14, "atoms'_Hirshfeld_moments_muB": [0.0], "moment_of_the_cell_muB": 0.0, "work_function_eV": 4.04}}, "free_atom's_unpaired_electrons": {"PBEsol": 0.0, "r²SCAN+rVV10": 0.0, "RPBE": 0.0}, "bulk_metal_cohesive_energy_eV": {"PBEsol": 1.58, "r²SCAN+rVV10": 1.69, "RPBE": 0.74}, "clean_slab_in_PBEsol": {"work_function_eV": 3.91}, "other_runs": "Those of the lone adatom, the clean slab and the other references are in this pair's record of two atoms, and each smaller cluster's in its own.", "notes_on_the_results": {"doubts": ["The clean slab is magnetic in r²SCAN+rVV10, which may be an artefact, and the energies there include whatever of that magnetism the metal quenches."]}, "run_times": ["relaxations with a learned potential, and not DFT, 4 runs (102 atoms): 3 to 22 s each on one shared H100.", "search for a cluster's structures on the learned potential PET-MAD-S v1.6.0 (102 atoms): 751 s on 8 vCPUs (AMD EPYC).", "search for a cluster's structures on the learned potential PET-OMat-S v1.0.0 (102 atoms): 544 s on 8 vCPUs (AMD EPYC).", "PBEsol points of a first look at a cluster, in the DFT code, 6 runs (102 atoms): 10 to 12 s each on one H100.", "PBEsol points of a first look at a cluster (first steps chosen on PET-OMat-S v1.0.0, corrected to them), in the DFT code, 7 runs (102 atoms): 16 to 25 s each on one H100.", "PBEsol points of a first look at a cluster (first steps chosen on PET-MAD-S v1.6.0, corrected to them), in the DFT code, 4 runs (102 atoms): 19 to 34 s each on one H100.", "PBEsol points that relax a cluster (first steps chosen on PET-OMat-S v1.0.0, corrected to them), in the DFT code, 4 runs (102 atoms): 22 to 39 s each on one H100.", "PBEsol points that relax a cluster (first steps chosen on PET-MAD-S v1.6.0, corrected to them), in the DFT code (102 atoms): 34 s on one H100.", "PBEsol points that relax a cluster, in the DFT code, 2 runs (102 atoms): 10 to 11 s each on one H100.", "PBEsol points that relax a cluster, with the search for lower states (first steps chosen on PET-OMat-S v1.0.0, corrected to them), in the DFT code, 2 runs (102 atoms): 48 to 50 s each on one H100.", "PBEsol points that relax a cluster, with the search for lower states, in the DFT code (102 atoms): 38 s on one H100.", "r²SCAN+rVV10 points that relax a cluster, with the search for lower states (first steps chosen on PET-OMat-S v1.0.0, corrected to them), in the DFT code (102 atoms): 77 s on one H100.", "RPBE points that relax a cluster, with the search for lower states (first steps chosen on PET-OMat-S v1.0.0, corrected to them), in the DFT code (102 atoms): 55 s on one H100.", "PBEsol single points of a cluster lifted off its slab, with the search for lower states, in the DFT code, 2 runs (6 atoms): 8 to 12 s each on one H100.", "r²SCAN+rVV10 points that relax a cluster, with the search for lower states, in the DFT code (102 atoms): 92 s on one H100.", "RPBE points that relax a cluster, with the search for lower states, in the DFT code (102 atoms): 45 s on one H100."]}